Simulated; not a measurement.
{"formula": "Sc3Co2Ag", "space_group": "P4/mmm", "property": "altermagnetism and spin splitting", "method": {"name": "r²SCAN", "program": "dft", "known_error": "Its classing of a given order agreed with a second analysis for all 137 antiferromagnets in our tests, so it is as sure as the calculated order and structure."}, "notes": ["The remaining notes are on the crystal's structure and ground state.", "r²SCAN can give a metal moments that are too large, or that the real one lacks, and can choose the wrong order."], "values": {"is_altermagnet": false, "largest_spin_moment_within_a_sphere_μB": 1.3}, "structure": {"cell": {"a": 3.175, "c": 10.149}, "sites": [["Sc", "1a", 0, 0, 0], ["Sc", "2g", 0, 0, 0.3048], ["Co", "2h", 0.5, 0.5, 0.1587], ["Ag", "1d", 0.5, 0.5, 0.5]], "relaxed_in": "r²SCAN", "starting_structure": "a guess, made by putting other elements into another crystal's structure, and relaxing or resizing it with learned potentials"}, "ground_state": {"method": "r²SCAN", "program": "dft", "energy_above_hull_meV_per_atom": 0, "magnetic_order": "antiferromagnetic"}, "notes_on_the_results": {"notes": ["In the calculated order, spins are parallel out to 6.35 Å, and opposed in all of the Co–Co pairs at 6.93 Å and in none at 7.10 Å. The real crystal's pattern can be another.", "It isn't an altermagnet, since a translation takes one spin's atoms to the other's, which makes the two spins' bands the same at every k-point. None of the orders that were searched is one."]}}